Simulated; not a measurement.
{"series": "Local modes of P_Si–v_Si(0) across hosts", "what_changes": "the host", "about": "These values are gathered from the members' own records, and the series may have further members that aren't given here. A pair of members is compared in the methods that have both. The methods disagree on it if two put it in opposite orders, each by more than any stated margin, and it's otherwise too close to tell if one is within that margin. Signs are counted likewise. A percentage is null where the mean size is within the margin. Agreement between methods doesn't show that they're right.", "quantities": [{"quantity": "the harmonic wavenumber of the highest local vibrational mode of the defect's light atoms and their neighbours, in cm⁻¹", "methods_and_checks": ["Plane-wave PAW DFT in VASP, by finite displacements, in cells of 64 to 224 sites. Each method relaxes the defect itself, on one fixed lattice. A mode counts as local only outside the host's phonon bands, so a defect with none may still vibrate faster than one whose mode lies in a gap between them. Another method's value is for the mode that is highest in r²SCAN, though it may not be that method's own highest. It's r²SCAN's value times their ratio, which may be from a smaller cell or fewer k-points. A small v is a vacancy. For modes of heavier atoms, r²SCAN passed a check against 45 measured lines in semiconductors, with none in an oxide. It found no mode for one. Its harmonic values of the rest were 2.0% off on average and 9% at worst, and its changes between defects in one host were 8% off, with the right sign in 269 of the 270 that were over 3%. HSE06 was about 2% off, and PBEsol and RPBE 3 to 4% too low."], "members": [{"member": "3C-SiC", "note": "In r²SCAN no such mode was found. Its spin is undecided."}, {"member": "4H-SiC", "note": "In r²SCAN no such mode was found. Its spin is undecided."}, {"member": "hafnon, HfSiO₄", "note": "In r²SCAN it lies 4% above the host's phonon bands, but so near them that the longest longitudinal optical waves, which the cell lacks, may reach it. The light atom with the largest share is O (48%), which is nearest to O at 1.33 Å and Hf at 2.17 Å.", "r²SCAN": 1158.0, "HSE06": 1261.0, "PBEsol": 1156.0, "RPBE": 1134.0}, {"member": "zircon, ZrSiO₄", "note": "In r²SCAN it lies 11% above the host's phonon bands. The light atom with the largest share is O (50%), which is nearest to O at 1.31 Å and Zr at 2.17 Å.", "r²SCAN": 1229.0, "HSE06": 1331.0, "PBEsol": 1219.0, "RPBE": 1183.0}], "agreement": {"margin": 10.0, "all methods": {"on_each_member's_sign": {"agree": 2, "disagree": 0}, "on_each_pair's_order": {"agree": 1, "disagree": 0}}, "HSE06 against r²SCAN": {"on_each_member's_sign": {"agree": 2, "disagree": 0}, "on_each_pair's_order": {"agree": 1, "disagree": 0}, "mean_difference": 102.0, "mean_absolute_difference_as_percent_of_the_mean_size": 8.6, "mean_absolute_difference_in_changes_between_members_as_percent_of_their_mean_size": 1.4}, "PBEsol against r²SCAN": {"on_each_member's_sign": {"agree": 2, "disagree": 0}, "on_each_pair's_order": {"agree": 1, "disagree": 0}, "mean_difference": -6.0, "mean_absolute_difference_as_percent_of_the_mean_size": 0.5, "mean_absolute_difference_in_changes_between_members_as_percent_of_their_mean_size": 11.3}, "RPBE against r²SCAN": {"on_each_member's_sign": {"agree": 2, "disagree": 0}, "on_each_pair's_order": {"agree": 1, "disagree": 0}, "mean_difference": -35.0, "mean_absolute_difference_as_percent_of_the_mean_size": 2.9, "mean_absolute_difference_in_changes_between_members_as_percent_of_their_mean_size": 31.0}}}]}